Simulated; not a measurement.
{"property": "cleavage with guests", "host": "GaN", "host_structure": "wurtzite", "plane": "(1 0 -1 0)", "guest": "Ni between sites", "coverage": "1.51 per nm², which is 1 in 4 of the plane's own cells", "series": ["The cleavage of wurtzite GaN on (1 0 -1 0), with guests between sites, 1 in 4 cells", "The cleavage of wurtzite GaN on (1 0 -1 0), with Ni between sites"], "definition": "The guests lie in an ordered sheet at the cut. The work of separation is the energy to part the crystal at a cut, per unit area, and so is the sum of the two new faces' energies. The rigid one moves the two sides apart with no atom relaxed, and the traction is its slope with the opening. The relaxed work's change for each guest is the guest's energy on the new face less that in the crystal, which is the segregation energy in Rice and Wang's theory of embrittlement. A negative one weakens the crystal. The number of guests is fixed, as in a fast fracture, and every cell is neutral. The relaxed work takes them from their lowest form in the crystal to their lowest on a face, and the rigid one parts the crystal as it has relaxed around them. The rigid values are those of one cut. The cut one layer further along, or one that leaves the guests on the other half, can be weaker. Other defects of the same atoms in the crystal, such as a guest on a host atom's site, with that atom pushed out, weren't searched, and may be lower. The z axis is the plane's normal, so a slab's upper face is (1 0 -1 0).", "method": "r²SCAN in VASP 6.6.1 (a patched build), on 64 sites that are 11.0 Å thick, in a cell of 8.22 × 8.22 Å at 78°, with about 12.5 Å of vacuum once they're apart. The learned potential PET-MAD ranked the plane's cuts, of which r²SCAN's lowest was taken, and searched the clean faces for a reconstruction in this cell. It then relaxed the guest from a grid over the faces and from just under them, and from the crystal's empty spheres and bonds near the cut, in 267 relaxations. r²SCAN relaxed the lowest forms, and every value and structure here is DFT's. In the crystal the plane's lattice and the cell's lean were held, and its height relaxed on the coarser mesh, so the traction at no opening isn't quite zero. Moments were tried with the guest in the crystal and on a face. Proposed forms in which a layer peels off were left out, since in a metastable crystal they begin another phase. So were clean faces on which the search's heat or hard shakes had put an atom on another element's site, or sunk one metal below another, which takes diffusion. The slab's middle, with 16 of its atoms, was held as in the crystal. The rest was relaxed on 8 k-points, and the energy is on 15 k-points, with Gaussian smearing of 0.1 eV and, where its faces differ, a dipole correction. A relaxation had that only if the slab has a gap and its two vacuum levels differ by over 1 eV. The closed cell has the same points in the plane, and its cut was opened by lengthening its third vector, with fewer points along that as it opens. All values are from plane waves to 600 eV and the PAW datasets Ga_h, N_GW_new and Ni_sv_GW. Stresses were corrected for the basis's Pulay stress. Moments, parallel on each face, were tried on the atoms that lose bonds, in the rigid cut and in any low slab with a gap under 0.6 eV. A magnetic state is given if it's over 4 meV lower, so where moments are just setting in, a traction can be too high by a few per cent of the peak. PBEsol and r²SCAN+rVV10 repeated the key energies, and the traction at r²SCAN's peak, as single points on its structures, strained to their own lattices, but for r²SCAN+rVV10, which is on r²SCAN's. HSE06 repeated the relaxed work on the unstrained structures and 4 k-points, with r²SCAN's change to the finer mesh added. The other functionals had the starting moments of r²SCAN's magnetic states, and tried no others. Bader's charges are from critic2. Neighbours are listed out to 2.38 Å, or to 1.22 times the nearest one's distance if that is more, and gaps are those on the k-mesh. There is no spin–orbit coupling, zero-point motion or temperature.", "known_errors": "Values of this sort haven't been checked against measurements. In a few tests, a finer k-mesh, a thicker slab or single points in a second code, our DFT code, moved a guest's change in the relaxed work by about 0.01 eV, or under 1% of its cell's work. A harder search of 9 random cases moved none by over 0.01 eV. Those forms are included, but a face, or a guest on a site, may have a lower one too. The changes in the rigid work and the traction depend far more on the guest's form, and on how it lies to the cut: with N in AlN, two equally low forms give the first as 0.0 and −1.0 eV. ", "change_in_the_relaxed_work_eV_per_guest": {"r2SCAN": -2.58, "PBEsol": -2.03, "r2SCAN+rVV10": -2.47, "HSE06": -3.02}, "agreement_on_that_change": "The methods agree on the sign. They span 0.99 eV, or 39% of their mean size.", "change_in_the_relaxed_work_percent": {"r2SCAN": -16.8, "PBEsol": -13.8, "r2SCAN+rVV10": -14.5, "HSE06": -20.4}, "change_in_the_rigid_work_eV_per_guest": {"r2SCAN": -2.19, "PBEsol": -1.89, "r2SCAN+rVV10": -2.1}, "change_in_the_peak_traction_percent": {"r2SCAN": -11.9, "PBEsol": -10.9, "r2SCAN+rVV10": -11.2}, "agreement_on_the_traction's_change": "The methods agree on the sign. They span 1 percentage points, or 9% of their mean size.", "relaxed_work_of_separation_J_per_m2": {"with_guests": {"r2SCAN": 3.09, "PBEsol": 3.06, "r2SCAN+rVV10": 3.53, "HSE06": 2.85}, "clean": {"r2SCAN": 3.71, "PBEsol": 3.55, "r2SCAN+rVV10": 4.13, "HSE06": 3.58}}, "peak_traction_GPa": {"with_guests": {"r2SCAN": 33.0, "PBEsol": 32.1, "r2SCAN+rVV10": 34.2}, "clean": {"r2SCAN": 37.4, "PBEsol": 36.0, "r2SCAN+rVV10": 38.6}}, "cut": {"bonds_broken_in_the_cell": "8 Ga–N of 1.95 Å", "outermost_atoms": "4 Ga + 4 N on both faces", "gap_between_its_atomic_planes_ang": 1.84}, "perfect_crystal_r2SCAN": {"space_group": "P6_3mc (186)", "conventional_cell_to_which_the_indices_refer": {"a_ang": 3.187, "c_ang": 5.192, "gamma": 120.0}, "gap_eV": 2.31, "atoms": [{"element": "Ga", "neighbours_ang": "4 N at 1.950", "bader_charge_e": 1.63}, {"element": "N", "neighbours_ang": "4 Ga at 1.950", "bader_charge_e": -1.63}]}, "guest_in_the_crystal_r2SCAN": {"distance_from_the_cut's_middle_ang": 0.13, "neighbours_ang": "1 N at 1.868, 1 N at 1.917, 1 Ga at 2.085, 1 N at 2.273, 1 Ga at 2.333, 1 Ga at 2.343", "bader_charge_e": 0.11, "expansion_along_the_normal_ang": 0.12, "gap_eV": 0.98, "starts_on_the_coarser_mesh": [{"start": "one of the search's", "ended": "as the one given"}, {"start": "one of the search's", "energy_eV": 0.0}, {"start": "one of the search's", "energy_eV": 0.67, "distance_from_the_cut's_middle_ang": 1.17, "neighbours_ang": "1 N at 1.833, 1 N at 1.875, 1 Ga at 2.050, 1 Ga at 2.211"}, {"start": "a shake of the best", "energy_eV": 0.0}], "structure": {"cell_ang": [[6.375, -5.192, 0.0], [6.375, 5.192, 0.0], [0.0, 0.0, 11.16]], "atoms_ang": ["Ga 0.018 0.044 0.943", "N 0.063 -1.917 0.969", "Ga 1.639 -2.549 1.893", "N 1.590 -4.495 1.893", "Ga 1.613 0.025 3.729", "N 1.627 -1.929 3.738", "Ga 3.205 -2.585 4.662", "N 3.201 -4.542 4.662", "Ga 3.187 0.007 6.505", "N 3.187 -1.946 6.509", "Ga 4.775 -2.583 7.435", "N 4.781 -4.533 7.438", "Ga 4.791 -0.002 9.279", "N 4.773 -1.948 9.286", "Ga 6.342 -2.573 10.237", "N 6.382 -4.521 10.237", "Ga 3.204 0.044 0.936", "N 3.220 -1.917 0.934", "Ga 4.811 -2.545 1.877", "N 4.821 -4.483 1.900", "Ga 4.796 0.009 3.745", "N 4.787 -1.937 3.729", "Ga 6.370 -2.587 4.649", "N 6.391 -4.539 4.663", "Ga 6.381 0.008 6.505", "N 6.346 -1.943 6.483", "Ga 7.932 -2.593 7.363", "N 7.964 -4.549 7.434", "Ga 7.985 0.010 9.299", "N 7.866 -1.944 9.198", "Ga 9.377 -2.761 9.949", "N 9.520 -4.641 10.186", "Ga 6.401 0.025 0.945", "N 6.403 -1.929 0.924", "Ga 7.978 -2.571 1.898", "N 7.991 -4.524 1.876", "Ga 7.981 0.012 3.730", "N 7.957 -1.942 3.754", "Ga 9.571 -2.573 4.650", "N 9.577 -4.531 4.663", "Ga 9.567 0.008 6.510", "N 9.557 -1.950 6.502", "Ga 11.172 -2.595 7.388", "N 11.159 -4.549 7.435", "Ga 11.147 0.054 9.299", "N 11.251 -1.923 9.178", "Ga 12.815 -2.648 10.227", "N 12.756 -4.581 10.236", "Ga 9.575 0.085 0.992", "N 9.596 -1.832 1.278", "Ga 11.219 -2.622 2.011", "N 11.180 -4.558 1.892", "Ga 11.176 0.021 3.729", "N 11.209 -1.934 3.809", "Ga 12.801 -2.579 4.682", "N 12.767 -4.535 4.665", "Ga 12.745 0.006 6.504", "N 12.777 -1.946 6.510", "Ga 14.352 -2.599 7.438", "N 14.347 -4.553 7.445", "Ga 14.286 -0.043 9.267", "N 14.352 -1.973 9.285", "Ga 15.941 -2.550 10.244", "N 15.915 -4.500 10.247", "Ni 10.828 -1.734 -0.122"]}}, "guest_on_a_face_r2SCAN": {"face": "upper", "height_over_the_host's_outermost_atom_ang": 1.67, "neighbours_ang": "1 N at 1.772, 1 Ga at 2.251", "bader_charge_e": 0.15, "slab_gap_eV": 0.83, "ionisation_energy_of_the_highest_filled_level_which_may_be_a_surface_state_eV": {"upper_face": 4.13, "lower_face": 4.73}, "starts_on_the_coarser_mesh": [{"start": "one of the search's", "ended": "as the one given"}, {"start": "one of the search's", "energy_eV": 0.33, "face": "upper", "height_over_the_host's_outermost_atom_ang": 1.13, "neighbours_ang": "2 N at 1.971, 1 Ga at 2.391"}, {"start": "one of the search's", "energy_eV": 0.05, "face": "upper", "height_over_the_host's_outermost_atom_ang": 1.38, "neighbours_ang": "1 N at 1.803"}, {"start": "one of the search's", "energy_eV": 0.38, "face": "upper", "height_over_the_host's_outermost_atom_ang": 0.86, "neighbours_ang": "1 N at 1.910, 1 Ga at 2.327, 2 Ga at 2.354"}, {"start": "one of the search's", "energy_eV": 0.65, "face": "upper", "height_over_the_host's_outermost_atom_ang": -2.09, "neighbours_ang": "1 N at 1.937, 1 N at 1.952, 1 Ga at 2.301, 1 Ga at 2.314"}, {"start": "a trial of moments", "energy_eV": 0.13, "face": "upper", "height_over_the_host's_outermost_atom_ang": 1.3, "neighbours_ang": "2 N at 2.052, 2 Ga at 2.481", "moment_muB": 1.11}, {"start": "a shake of the best", "energy_eV": 0.0}], "structure": {"cell_ang": [[6.375, -5.192, 0.0], [6.375, 5.192, 0.0], [0.0, 0.0, 21.7]], "atoms_ang": ["Ga 0.000 -0.176 6.527", "N 0.000 -1.972 6.279", "Ga 1.594 -2.592 7.079", "N 1.593 -4.543 7.155", "Ga 1.593 -0.028 9.058", "N 1.594 -1.973 9.020", "Ga 3.187 -2.597 9.930", "N 3.187 -4.552 9.930", "Ga 3.187 -0.001 11.771", "N 3.187 -1.956 11.771", "Ga 4.786 -2.621 12.642", "N 4.783 -4.562 12.672", "Ga 4.815 0.009 14.590", "N 4.790 -1.943 14.544", "Ga 6.396 -2.752 15.182", "N 6.370 -4.552 15.423", "Ga 3.187 -0.177 6.526", "N 3.187 -1.972 6.279", "Ga 4.781 -2.592 7.079", "N 4.781 -4.543 7.155", "Ga 4.781 -0.028 9.058", "N 4.781 -1.973 9.020", "Ga 6.375 -2.597 9.930", "N 6.375 -4.552 9.930", "Ga 6.375 -0.001 11.771", "N 6.375 -1.956 11.771", "Ga 7.981 -2.609 12.668", "N 7.974 -4.562 12.685", "Ga 7.965 0.015 14.606", "N 7.977 -1.932 14.536", "Ga 9.562 -2.597 15.428", "N 9.562 -4.583 15.386", "Ga 6.375 -0.176 6.527", "N 6.374 -1.972 6.279", "Ga 7.968 -2.592 7.078", "N 7.969 -4.543 7.153", "Ga 7.969 -0.029 9.060", "N 7.968 -1.974 9.019", "Ga 9.562 -2.597 9.930", "N 9.562 -4.552 9.930", "Ga 9.562 -0.001 11.771", "N 9.562 -1.956 11.771", "Ga 11.143 -2.609 12.668", "N 11.150 -4.562 12.685", "Ga 11.159 0.015 14.606", "N 11.147 -1.932 14.536", "Ga 12.728 -2.752 15.182", "N 12.755 -4.552 15.423", "Ga 9.562 -0.176 6.528", "N 9.562 -1.971 6.279", "Ga 11.156 -2.592 7.078", "N 11.155 -4.543 7.153", "Ga 11.155 -0.029 9.060", "N 11.156 -1.974 9.019", "Ga 12.750 -2.597 9.930", "N 12.750 -4.552 9.930", "Ga 12.750 -0.001 11.771", "N 12.750 -1.956 11.771", "Ga 14.339 -2.621 12.642", "N 14.342 -4.562 12.672", "Ga 14.309 0.009 14.590", "N 14.334 -1.943 14.544", "Ga 15.937 -2.758 15.165", "N 15.937 -4.556 15.404", "Ni 3.187 1.081 17.094"]}}, "clean_slab_r2SCAN": {"slab_gap_eV": 1.92, "ionisation_energy_of_the_highest_filled_level_which_may_be_a_surface_state_eV": 5.81, "largest_move_from_the_crystal's_sites_ang": 0.32}, "rigid_opening_with_guests_r2SCAN": {"columns": ["opening_ang", "energy_J_per_m2", "traction_GPa", "gap_eV"], "rows": ["0 | 0.0 | 0.17 | 0.98", "0.25 | 0.442 | 28.9 | 0.72", "0.45 | 1.07 | 33.0 | 0.49", "0.65 | 1.712 | 30.6 | 0.3", "0.9 | 2.403 | 24.7 | 0.17", "1.4 | 3.318 | 13.3 | 0.0", "2.2 | 3.941 | 4.32 | 0.0", "apart | 4.248 | – | 0.0"]}, "rigid_opening_clean_r2SCAN": {"columns": ["opening_ang", "energy_J_per_m2", "traction_GPa", "gap_eV"], "rows": ["0 | 0.0 | 0.19 | 2.31", "0.25 | 0.491 | 32.5 | 2.12", "0.45 | 1.204 | 37.4 | 1.92", "0.65 | 1.931 | 35.0 | 1.71", "0.9 | 2.73 | 28.5 | 1.45", "1.4 | 3.792 | 15.0 | 1.02", "2.2 | 4.479 | 4.8 | 0.72", "apart | 4.778 | – | 0.74"]}, "run_times": ["r²SCAN relaxation of the crystal, in VASP (4 atoms): 266 s on 16 vCPUs (AMD EPYC).", "a search of cuts and their faces on the learned potential PET-MAD (16 atoms): 116 s on 16 vCPUs (AMD EPYC).", "r²SCAN relaxation of a slab, in VASP (16 atoms): 957 s on 16 vCPUs (AMD EPYC).", "r²SCAN relaxation of a slab, from a shake, in VASP (16 atoms): 682 s on 16 vCPUs (AMD EPYC).", "a search of faces in a wider cell on the learned potential PET-MAD (64 atoms): 796 s on 16 vCPUs (AMD EPYC).", "r²SCAN relaxation of a slab, in VASP, 8 runs (64 to 65 atoms): 1,325 to 10,100 s each on 32 vCPUs (AMD EPYC, Intel Xeon).", "r²SCAN relaxation of a slab, from a shake, in VASP, 2 runs (64 to 65 atoms): 5,684 to 6,329 s each on 32 vCPUs (AMD EPYC).", "a search of a guest's sites on the learned potential PET-MAD (64 atoms): 650 s on 16 vCPUs (AMD EPYC).", "r²SCAN single point of the closed cell, in VASP, 5 runs (64 to 65 atoms): 371 to 2,307 s each on 32 vCPUs (AMD EPYC, Intel Xeon).", "r²SCAN single point of a slab, in VASP, 6 runs (64 to 65 atoms): 1,349 to 27,058 s each on 32 vCPUs (AMD EPYC, Intel Xeon).", "r²SCAN single point of a partly opened cut, in VASP, 12 runs (64 to 65 atoms): 931 to 11,274 s each on 32 vCPUs (AMD EPYC, Intel Xeon).", "PBEsol relaxation of the crystal, in VASP (4 atoms): 34 s on 16 vCPUs (AMD EPYC).", "PBEsol single point of the closed cell, in VASP, 2 runs (64 to 65 atoms): 658 to 1,577 s each on 32 vCPUs (AMD EPYC).", "PBEsol single point of a slab, in VASP, 4 runs (64 to 65 atoms): 1,044 to 2,073 s each on 32 vCPUs (AMD EPYC, Intel Xeon).", "PBEsol single point of a partly opened cut, in VASP, 2 runs (64 to 65 atoms): 614 to 1,196 s each on 32 vCPUs (AMD EPYC, Intel Xeon).", "r²SCAN+rVV10 single point of the closed cell, in VASP, 2 runs (64 to 65 atoms): 1,183 to 2,846 s each on 32 vCPUs (AMD EPYC, Intel Xeon).", "r²SCAN+rVV10 single point of a slab, in VASP, 4 runs (64 to 65 atoms): 1,398 to 5,183 s each on 32 vCPUs (AMD EPYC).", "r²SCAN+rVV10 single point of a partly opened cut, in VASP, 2 runs (64 to 65 atoms): 1,674 to 3,604 s each on 32 vCPUs (AMD EPYC, Intel Xeon).", "HSE06 single point of the closed cell, in VASP, 2 runs (64 to 65 atoms): 3,722 to 15,421 s each on 32 vCPUs (AMD EPYC, Intel Xeon).", "HSE06 single point of a slab, in VASP, 2 runs (64 to 65 atoms): 10,898 to 23,085 s each on 32 vCPUs (AMD EPYC).", "a search of a guest's sites under the faces on the learned potential PET-MAD (64 atoms): 54 s on 16 vCPUs (AMD EPYC).", "r²SCAN trial of moments, in VASP, 6 runs (65 atoms): 3,064 to 16,971 s each on 32 vCPUs (AMD EPYC, Intel Xeon).", "a search of a guest's sites in the crystal on the learned potential PET-MAD (64 atoms): 193 s on 16 vCPUs (Intel Xeon).", "r²SCAN relaxation of the crystal with its guest, in VASP, 3 runs (65 atoms): 5,970 to 18,396 s each on 32 vCPUs (AMD EPYC, Intel Xeon).", "r²SCAN relaxation of the crystal with its guest, from a shake, in VASP (65 atoms): 5,975 s on 32 vCPUs (Intel Xeon)."]}